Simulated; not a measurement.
{"formula": "AgZr2(PO4)3", "space_group": "R-3c", "property": "band gap", "method": {"name": "HSE06, without phonons or spin–orbit coupling, but for the values that name the coupling", "program": "dft", "known_error": "In our tests on crystals other than halides to which it gave 4 to 6 eV, HSE06 missed 14 measured band gaps by 0.4 eV on average, nearly always too narrow, and 28 edges of absorption by as much, either way."}, "values": {"band_gap_eV": 5.81, "gap_type": "direct", "valence_top_at": "Γ", "conduction_bottom_at": "Γ", "least_direct_gap_eV": 5.81, "band_gap_with_spin_orbit_eV": 5.74}, "structure": {"cell": {"a": 8.877, "c": 22.802}, "sites": [["Ag", "6b", 0, 0, 0], ["Zr", "12c", 0, 0, 0.1449], ["P", "18e", 0.2896, 0, 0.25], ["O", "36f", 0.0156, 0.1992, 0.1951], ["O", "36f", 0.0248, 0.1957, 0.9127]], "relaxed_in": "r²SCAN", "starting_structure": "a guess, made by putting other elements into another crystal's structure, and relaxing or resizing it with learned potentials"}, "ground_state": {"method": "r²SCAN", "program": "dft", "energy_above_hull_meV_per_atom": 0, "band_gap_eV": 4.42, "magnetic_order": "none"}, "notes_on_the_results": {"notes": ["The gap with spin–orbit coupling is HSE06's, less the 0.07 eV that the coupling takes from the gap in r²SCAN on this structure.", "The remaining notes are on the crystal's structure and ground state.", "The crystal's relaxation began in space group Cc with 36 atoms in the primitive cell, and ended within 0.03 Å of the higher symmetry of space group R-3c."]}, "run_times": {"this_property": ["HSE06 single point with band energies (36 atoms, 16 k-points, bands at 3 k-points): 70 s on 16 vCPUs (AMD EPYC).", "r²SCAN+SOC single point with band energies (36 atoms, 24 k-points, with a search for the band edges over many further k-points): 38 s on 16 vCPUs (AMD EPYC).", "Together these used 29 vCPU-minutes.", "Of these, the runs added for a study of the band edges with spin–orbit coupling (methods run: r²SCAN+SOC) used 10 vCPU-minutes.", "A calculation may also rest on runs that weren't added for it."]}}